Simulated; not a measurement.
{"material": "I4/mcm CuAl₂(101) on P3₁21 GeO₂(10-11)", "family": "metals on semiconductors and insulators", "design": {"substrate": "GeO2 P3_121", "film": "CuAl2", "fit": 1}, "method": "One abrupt interface between two stoichiometric slabs in vacuum, at 0 K, with the film strained to the substrate. Indices are on the axes of each space group's standard setting. Each crystal was relaxed beforehand in r²SCAN+rVV10 in VASP. The learned potential PET-MAD ranked its faces and endings, and with D3 chose the arrangement, and but for magnetic metals and some other magnets set the film's thinning and inner displacements and each slab's far face, which DFT holds as they are. r²SCAN+rVV10 in our DFT code (PAW, 480 eV, dipole correction) relaxed up to 6 Å on each side of the interface, and the same atoms of each slab alone, for up to three pairs of endings. The values are those of the pair with the highest work of separation less the cost of its two cuts, which is the potential's less what the bare slabs gain in DFT. That pair's bare substrate is then looked up in a table, made once beforehand, of the slabs that this library's calculations relaxed for the same cut of that face. The lowest in the same cell and on the same k-mesh is taken, unless one on another mesh, or in a smaller cell that tiles this one, is clearly lower. Any with more paired anions is passed over. The table's slab is run as it stands, in this cell and on this k-mesh, and here it's 0.22 J/m² lower than the search's own. So the work of separation, the substrate's bare levels and the dipole are that slab's. The bare film is the search's own, and may not be its lowest. The field that carries the joined cell's band edges to the interface is still fitted with the search's own slab. Band edges are those of the unstrained bulk crystals in HSE06, plus any spin–orbit shift, lined up by the atoms' potentials in each slab's middle, and followed to the interface along any field there. The spin–orbit shifts of GeO₂ are from r²SCAN in VASP.", "check_against_measurements": {"summary": "The barriers were compared with published measurements on 249 pairs, whatever face was measured and with a pair's two barriers related by its measured gap, and were 0.45 eV off for electrons and 0.53 for holes (root mean square), with the largest misses on wide gaps. Their differences between two substrates under one metal beat predicting none, though for electrons only narrowly without the gaps of over 5 eV, but those between two metals on one substrate didn't: they were 0.44 eV off against 0.38, though 70% of those measured at 0.2 eV or more had the right sign. The works were compared with those of 62 pairs, mostly from liquid drops on ceramics or glass and then raised by 28% (the median by which the solid metals' calculated surface energies exceed their liquids' measured surface tensions), and were 0.76 J/m² too high on average, most of all on nitrides, SiC and diamond, and their differences were worse than predicting none (1.04 against 0.54 J/m²). The dipole is unchecked. Where two metals' barriers were calculated to differ by 0.65 eV or more, the measured difference was typically a third of that, so a ranking of metals is the calculation's, and may not hold in real contacts. The 25 electron barriers that were calculated at 0.6 eV or less, with 1.5 eV or more for holes, were 0.5 eV too low on average. About a fifth of the library was added after this comparison: most of its magnets, ordered alloys and semimetals, every crystal of over 24 atoms, and those with Pr, Nd or a noble gas. Eleven electron barriers with those metals, seven of them Cr's, were then 0.77 eV off, or 0.43 without Cr on BN, which was 2.2 eV too low. Three more were stopped unfinished.", "properties": {"electron barrier": {"bar": "missed, with an error in a change of substrate of 0.63 eV, against a bar of 0.40 and 1.31 for predicting no change", "least_change_taken_as_resolved": "0.65 eV"}, "hole barrier": {"bar": "missed, with an error in a change of substrate of 0.80 eV, against a bar of 0.40 and 1.71 for predicting no change", "least_change_taken_as_resolved": "0.8 eV"}}, "failed": {"a barrier's change between two metals on one substrate": "an error of 0.44 eV, against a bar of 0.40 and 0.38 for predicting no change", "work of separation": "an error in a change of 1.04 J/m², against a bar of 0.45 and 0.54 for predicting no change"}}, "known_limit": "Against measurements of liquid metals on crystals with a gap, this method's works of separation did worse than predicting no change. They are those of ideal, clean faces, and can be many times the measured ones, above all on diamond, SiC and nitrides.", "warnings": ["Nothing tests how far the two crystals would react in time, or whether this interface could be grown. Other faces, endings or oxygen contents can give very different values."], "caution": "Some of these results are doubtful; see the notes after them.", "substrate": {"formula": "GeO2", "space_group": "P3_121", "lattice_lengths_A": [4.927, 4.927, 5.651], "face": "(10-11)", "cells_in_the_ending": 1, "outer_planes_before_relaxing": "O, GeO at 0.9 Å, GeO₂ at 1.3 Å, GeO at 1.8 Å", "on_the_relaxed_bare_face": "each element's outermost atom lies at a depth of 0.0 Å for O and 1.1 Å for Ge", "hse06_gap_eV": 5.43, "r2scan_rvv10_gap_without_spin_orbit_coupling_eV": 4.14, "spin_orbit_coupling_included": true, "bare_ionisation_energy_eV": 9.53, "bare_electron_affinity_eV": 4.1}, "film": {"formula": "CuAl2", "space_group": "I4/mcm", "lattice_lengths_A": [5.99, 5.99, 4.791], "face": "(101)", "cells_in_the_ending": 1, "outer_planes_before_relaxing": "Al, Cu at 0.3 Å, Al at 0.7 Å, Al at 1.9 Å", "on_the_relaxed_bare_face": "each element's outermost atom lies at a depth of 0.0 Å for Al and 0.3 Å for Cu", "note": "The lattice lengths are the unstrained crystal's, and the bare levels the strained film's.", "bare_work_function_eV": 4.69}, "fit": "3 cells of CuAl₂(101) on 2 of GeO₂(10-11), with [10-1] along [2-1-1-3], in 69.8 Å² and 171 atoms; the film is strained by +4.8% and −3.4% in the plane and −0.1% along its normal", "values": {"electron_barrier_eV": 0.51, "hole_barrier_eV": 4.92, "work_of_separation_J_per_m2": 1.78, "shortest_distance_across_A": 1.75, "interface_dipole_eV": 0.08}, "standard_errors": {"electron_barrier_eV": 0.2, "hole_barrier_eV": 0.2, "interface_dipole_eV": 0.2}, "definitions": {"electron_barrier_eV": "The substrate's conduction edge less the Fermi level.", "hole_barrier_eV": "The Fermi level less the substrate's valence edge.", "work_of_separation_J_per_m2": "The energy to part the interface into two relaxed slabs, with the film still strained.", "shortest_distance_across_A": "The shortest distance between an atom of the substrate and one of the film.", "interface_dipole_eV": "How far joining raises the film's levels against the substrate's, from where a common vacuum level puts them.", "standard_errors": "Rough allowances for tied endings, a field in a slab, charge in r²SCAN's bands or a semimetal's gap on the k-mesh. They aren't statistical, and leave out the method's own error."}, "search": ["the learned potential PET-MAD, with D3's dispersion, relaxed 32 placings, and has a work of separation of 2.15 J/m² for this one, against its own bare slabs", "GeO₂ ends, before relaxing and in one cell of its face, in O, GeO at 0.9 Å, GeO₂ at 1.3 Å, GeO at 1.8 Å", "CuAl₂ ends, before relaxing and in one cell of its face, in Al, Cu at 0.3 Å, Al at 0.7 Å, Al at 1.9 Å"], "other_endings": [], "bonding": "shortest distance across 1.75 Å (Al–O, the film's atom first); contacts within 1.17 times their covalent radii and 0.7 Å of both atoms' shortest: Al–O 7.2 per nm² at 1.75–1.97 Å, Cu–Ge 2.9 per nm² at 2.33–2.34 Å", "structure": {"cell_A": [[2.464, 7.081, 0.0], [-9.855, 0.0, 0.0], [0.0, 0.0, 46.08]], "symbols": "O O Ge O Ge O Ge O O O O Ge O Ge O Ge O O O O Ge O Ge O Ge O O O O Ge O Ge O Ge O O O O Ge O Ge O Ge O O O O Ge O Ge O Ge O O O O Ge O Ge O Ge O O O O Ge O Ge O Ge O O O O Ge O Ge O Ge O O O O Ge O Ge O Ge O O O O Ge O Ge O Ge O O O O Ge O Ge O Ge O O Al Cu Al Al Cu Al Al Cu Al Al Cu Al Al Cu Al Al Cu Al Al Cu Al Al Cu Al Al Cu Al Al Cu Al Al Cu Al Al Cu Al Al Cu Al Al Cu Al Al Cu Al Al Cu Al Al Cu Al Al Cu Al Al Cu Al Al Cu Al Al Cu Al", "substrate_atoms": 108, "positions_from_the_learned_potential_A": [[-3.4, 1.93, 6.8], [-5.37, 4.03, 7.51], [1.49, 7.06, 8.9], [-2.61, 5.78, 8.09], [-4.32, 2.66, 7.95], [-5.11, 6.81, 8.64], [-5.93, 5.26, 8.54], [-0.54, 1.62, 8.95], [-3.53, 3.35, 9.43], [-5.96, 4.8, 10.25], [-3.12, 6.72, 10.85], [-3.77, 2.75, 11.03], [-2.92, 1.22, 11.33], [-2.12, 5.28, 11.49], [-5.35, 2.46, 11.71], [-1.31, 1.0, 11.91], [-3.2, 4.05, 12.06], [-6.1, 5.78, 12.84], [-1.17, 0.46, 13.56], [-3.2, 2.19, 14.34], [-6.29, 5.3, 14.52], [-5.49, 3.77, 14.81], [-2.2, 0.87, 14.9], [-3.02, 5.05, 15.0], [-3.83, 3.52, 15.29], [-5.66, 6.62, 15.46], [-1.17, 1.27, 16.25], [-3.63, 3.04, 16.96], [-5.66, 4.77, 17.75], [-1.36, 0.79, 17.92], [-3.02, 6.34, 18.21], [-4.66, 3.44, 18.31], [-3.02, 0.54, 18.4], [-6.29, 6.09, 18.69], [-0.74, 2.12, 18.87], [-3.63, 3.85, 19.66], [-6.1, 5.61, 20.37], [-0.82, 0.23, 21.17], [-3.83, 3.37, 21.32], [-3.06, 1.85, 21.7], [-2.21, 6.0, 21.68], [-5.5, 3.12, 21.78], [-1.39, 1.57, 22.11], [-3.2, 4.68, 22.27], [-6.38, 6.49, 23.15], [-1.26, 1.14, 23.84], [-3.53, 2.77, 24.62], [-6.48, 5.75, 24.71], [-5.6, 4.28, 24.83], [-2.45, 1.49, 25.04], [-3.13, 5.63, 25.06], [-4.01, 4.18, 25.65], [-3.24, 0.03, 25.68], [-1.7, 2.01, 26.58], [-8.33, 1.93, 6.8], [-0.45, 4.03, 7.51], [-3.44, 7.06, 8.9], [-7.54, 5.78, 8.09], [0.6, 2.66, 7.95], [-0.18, 6.81, 8.64], [-1.0, 5.26, 8.54], [-5.46, 1.62, 8.95], [-8.45, 3.35, 9.43], [-1.03, 4.8, 10.25], [1.8, 6.72, 10.85], [-8.7, 2.75, 11.03], [-7.85, 1.22, 11.33], [-7.05, 5.28, 11.49], [-0.42, 2.46, 11.71], [-6.24, 1.0, 11.91], [-8.13, 4.05, 12.06], [-1.17, 5.78, 12.84], [-6.1, 0.46, 13.56], [-8.13, 2.19, 14.34], [-1.36, 5.3, 14.52], [-0.56, 3.77, 14.81], [-7.13, 0.87, 14.9], [-7.95, 5.05, 15.0], [1.1, 3.52, 15.29], [-0.74, 6.62, 15.46], [-6.1, 1.27, 16.25], [-8.56, 3.04, 16.96], [-0.74, 4.77, 17.75], [-6.29, 0.79, 17.92], [1.91, 6.34, 18.21], [0.26, 3.44, 18.31], [-7.95, 0.54, 18.4], [-1.36, 6.09, 18.69], [-5.66, 2.12, 18.87], [1.3, 3.85, 19.66], [-1.17, 5.61, 20.37], [-5.67, 0.24, 21.11], [1.09, 3.32, 21.3], [-7.96, 1.8, 21.62], [-7.2, 5.98, 21.66], [-0.56, 3.07, 21.83], [-6.28, 1.59, 22.01], [-8.12, 4.63, 22.28], [-1.19, 6.43, 23.05], [-6.09, 1.06, 23.71], [-8.27, 2.72, 24.48], [-1.45, 5.81, 24.66], [-0.66, 4.29, 24.93], [-7.18, 1.46, 24.96], [-7.95, 5.43, 25.67], [0.8, 3.71, 25.75], [-8.12, 0.01, 25.64], [-6.51, 1.6, 26.61], [-4.37, 0.42, 39.28], [-4.07, 6.57, 39.04], [-6.76, 2.07, 38.74], [-4.35, 2.53, 37.51], [-4.57, 5.05, 37.17], [-2.86, 6.8, 36.73], [-6.72, 1.83, 35.71], [-5.02, 3.62, 35.28], [-5.2, 6.19, 35.0], [-2.83, 6.65, 33.78], [-5.47, 2.14, 33.46], [-7.89, 1.59, 33.08], [-5.15, 6.04, 31.97], [-5.97, 0.73, 31.55], [-6.19, 3.27, 31.3], [-7.88, 1.48, 29.95], [-4.0, 6.44, 29.57], [-4.63, 1.05, 29.37], [-6.11, 2.81, 28.05], [-4.38, 4.63, 27.91], [-7.68, 0.27, 27.46], [-0.27, 2.78, 39.28], [-2.42, 1.85, 39.04], [-2.66, 4.43, 38.74], [-0.24, 4.89, 37.51], [-2.93, 0.33, 37.17], [-1.22, 2.08, 36.73], [-2.61, 4.19, 35.71], [-0.91, 5.98, 35.28], [-3.56, 1.47, 35.0], [-1.19, 1.93, 33.78], [-1.36, 4.5, 33.46], [-3.79, 3.95, 33.08], [-3.56, 1.29, 32.0], [-1.85, 3.06, 31.65], [-2.07, 5.66, 31.31], [-3.82, 3.8, 30.22], [-2.27, 1.53, 29.81], [-0.58, 3.36, 29.56], [-2.0, 5.43, 28.56], [-0.34, 7.0, 27.89], [-2.71, 2.87, 27.85], [-6.02, 5.14, 39.28], [-8.17, 4.21, 39.04], [1.45, 6.79, 38.74], [-8.45, 0.17, 37.51], [-8.67, 2.69, 37.17], [-6.96, 4.44, 36.73], [1.49, 6.55, 35.71], [-9.12, 1.26, 35.28], [0.55, 3.83, 35.0], [-6.94, 4.29, 33.78], [-7.11, 6.86, 33.46], [0.32, 6.31, 33.08], [0.59, 3.69, 32.04], [-7.57, 5.47, 31.57], [-0.32, 0.95, 31.28], [0.33, 6.1, 30.08], [-8.04, 4.03, 29.72], [-6.21, 5.55, 29.38], [-0.59, 1.12, 27.93], [-8.71, 2.79, 27.85], [1.68, 5.54, 27.56]], "relaxed_positions_A": [[-3.4, 1.93, 6.8], [-5.37, 4.03, 7.51], [1.49, 7.06, 8.9], [-2.61, 5.78, 8.09], [-4.32, 2.66, 7.95], [-5.11, 6.81, 8.64], [-5.93, 5.26, 8.54], [-0.54, 1.62, 8.95], [-3.53, 3.35, 9.43], [-5.96, 4.8, 10.25], [-3.12, 6.72, 10.85], [-3.77, 2.75, 11.03], [-2.92, 1.22, 11.33], [-2.12, 5.28, 11.49], [-5.35, 2.46, 11.71], [-1.31, 1.0, 11.91], [-3.2, 4.05, 12.06], [-6.1, 5.78, 12.84], [-1.17, 0.46, 13.56], [-3.2, 2.19, 14.34], [-6.29, 5.3, 14.52], [-5.49, 3.77, 14.81], [-2.2, 0.87, 14.9], [-3.02, 5.05, 15.0], [-3.83, 3.52, 15.29], [-5.66, 6.62, 15.46], [-1.17, 1.27, 16.25], [-3.63, 3.04, 16.96], [-5.66, 4.77, 17.75], [-1.36, 0.79, 17.92], [-3.02, 6.34, 18.21], [-4.66, 3.44, 18.31], [-3.02, 0.54, 18.4], [-6.29, 6.09, 18.69], [-0.74, 2.12, 18.87], [-3.63, 3.85, 19.66], [-6.1, 5.61, 20.37], [-0.81, 0.22, 21.13], [-3.85, 3.36, 21.32], [-3.06, 1.82, 21.58], [-2.23, 6.02, 21.68], [-5.52, 3.11, 21.73], [-1.42, 1.55, 22.08], [-3.21, 4.69, 22.24], [-6.45, 6.54, 23.19], [-1.34, 1.13, 23.78], [-3.62, 2.79, 24.47], [-6.52, 5.8, 24.78], [-5.65, 4.32, 24.72], [-2.53, 1.56, 24.99], [-3.15, 5.63, 24.98], [-4.06, 4.17, 25.57], [-3.28, 0.08, 25.63], [-1.71, 2.16, 26.39], [-8.33, 1.93, 6.8], [-0.45, 4.03, 7.51], [-3.44, 7.06, 8.9], [-7.54, 5.78, 8.09], [0.6, 2.66, 7.95], [-0.18, 6.81, 8.64], [-1.0, 5.26, 8.54], [-5.46, 1.62, 8.95], [-8.45, 3.35, 9.43], [-1.03, 4.8, 10.25], [1.8, 6.72, 10.85], [-8.7, 2.75, 11.03], [-7.85, 1.22, 11.33], [-7.05, 5.28, 11.49], [-0.42, 2.46, 11.71], [-6.24, 1.0, 11.91], [-8.13, 4.05, 12.06], [-1.17, 5.78, 12.84], [-6.1, 0.46, 13.56], [-8.13, 2.19, 14.34], [-1.36, 5.3, 14.52], [-0.56, 3.77, 14.81], [-7.13, 0.87, 14.9], [-7.95, 5.05, 15.0], [1.1, 3.52, 15.29], [-0.74, 6.62, 15.46], [-6.1, 1.27, 16.25], [-8.56, 3.04, 16.96], [-0.74, 4.77, 17.75], [-6.29, 0.79, 17.92], [1.91, 6.34, 18.21], [0.26, 3.44, 18.31], [-7.95, 0.54, 18.4], [-1.36, 6.09, 18.69], [-5.66, 2.12, 18.87], [1.3, 3.85, 19.66], [-1.17, 5.61, 20.37], [-5.7, 0.24, 21.09], [1.07, 3.33, 21.32], [-7.97, 1.79, 21.56], [-7.19, 5.99, 21.69], [-0.59, 3.06, 21.77], [-6.31, 1.58, 22.01], [-8.13, 4.64, 22.26], [-1.22, 6.47, 23.02], [-6.14, 1.08, 23.7], [-8.35, 2.69, 24.46], [-1.47, 5.85, 24.64], [-0.62, 4.33, 24.75], [-7.21, 1.5, 24.98], [-7.96, 5.44, 25.76], [0.63, 3.61, 25.76], [-8.08, 0.02, 25.68], [-6.46, 1.66, 26.59], [-4.28, 0.24, 39.26], [-3.97, 6.39, 39.02], [-6.67, 1.89, 38.72], [-4.25, 2.35, 37.49], [-4.47, 4.87, 37.15], [-2.76, 6.62, 36.71], [-6.62, 1.65, 35.69], [-4.92, 3.44, 35.26], [-5.11, 6.01, 34.98], [-2.74, 6.47, 33.76], [-5.37, 1.96, 33.44], [-7.8, 1.41, 33.06], [-5.03, 5.87, 31.92], [-5.86, 0.6, 31.54], [-6.03, 3.15, 31.26], [-7.73, 1.4, 29.98], [-3.85, 6.32, 29.58], [-4.57, 1.04, 29.37], [-6.07, 2.86, 28.11], [-4.23, 4.58, 27.86], [-7.44, 0.23, 27.48], [-0.17, 2.6, 39.26], [-2.33, 1.67, 39.02], [-2.56, 4.25, 38.72], [-0.15, 4.71, 37.49], [-2.83, 0.15, 37.15], [-1.12, 1.9, 36.71], [-2.52, 4.01, 35.69], [-0.82, 5.8, 35.26], [-3.47, 1.29, 34.98], [-1.09, 1.75, 33.76], [-1.27, 4.32, 33.44], [-3.69, 3.77, 33.06], [-3.44, 1.14, 31.99], [-1.76, 2.94, 31.64], [-1.96, 5.53, 31.27], [-3.7, 3.7, 30.13], [-2.18, 1.49, 29.82], [-0.47, 3.4, 29.61], [-1.83, 5.43, 28.5], [-0.15, 7.08, 27.95], [-2.39, 2.86, 27.85], [-5.92, 4.96, 39.26], [-8.08, 4.03, 39.02], [1.54, 6.61, 38.72], [-8.36, -0.01, 37.49], [-8.58, 2.51, 37.15], [-6.87, 4.26, 36.71], [1.59, 6.37, 35.69], [-9.03, 1.08, 35.26], [0.64, 3.65, 34.98], [-6.84, 4.11, 33.76], [-7.02, 6.68, 33.44], [0.41, 6.13, 33.06], [0.73, 3.53, 32.04], [-7.45, 5.33, 31.55], [-0.2, 0.83, 31.28], [0.44, 6.07, 30.14], [-7.91, 3.93, 29.7], [-6.12, 5.56, 29.35], [-0.16, 0.77, 28.54], [-8.72, 2.73, 27.86], [1.65, 5.4, 27.6]], "largest_force_eV_per_A": 0.022}, "notes_on_the_results": {"warnings": ["Alone, the slab of GeO₂ has states deep in its gap, as a face that isn't fully reconstructed does. Its bare levels, the dipole and the work may therefore be far from a real surface's, and so may the line-up where the crystals hardly bond.", "The Fermi level has reached r²SCAN's own conduction band, whose carriers hold it back, so the barriers are less sure. The edges are read just behind the relaxed atoms.", "Alone, the slab of GeO₂ has rearranged, moving an atom of O by 2.0 Å. Its bare levels are that slab's, and the work is measured against it.", "The method joins the film to the table's slab again only where under 0.5 J/m² of work is left, so this joined cell is the search's own, and may not be the lowest. A lower one would have a higher work, and could have another line-up and dipole.", "The comparison with measurements had each search's own bare slabs and joined cell, so it doesn't test a work that is found this way."]}, "run_times": ["structure search with the learned potential PET-MAD and D3 (171 atoms): 474 s on 16 vCPUs (AMD EPYC).", "r²SCAN+rVV10 potentials and edges of a bulk crystal in our DFT code (9 atoms): 4 s on 16 vCPUs (AMD EPYC).", "HSE06 band edges of a bulk crystal in our DFT code (9 atoms): 9 s on 16 vCPUs (AMD EPYC).", "r²SCAN+rVV10 relaxation of a slab in our DFT code, 3 runs (63 to 171 atoms): 78 to 517 s each on 16 vCPUs (AMD EPYC).", "r²SCAN+rVV10 single point of a slab in our DFT code (171 atoms): 273 s on 60 vCPUs (AMD EPYC).", "r²SCAN+rVV10 single point of a slab in our DFT code, 2 runs (63 to 108 atoms): 54 to 126 s each on 16 vCPUs (AMD EPYC).", "r²SCAN+rVV10 single point of the table's slab in our DFT code (108 atoms): 159 s on 16 vCPUs (Intel Xeon).", "HSE06 band edges of GeO₂, at listed points and over the zone, in our DFT code (9 atoms): 12 s on 16 vCPUs (Intel Xeon)."]}